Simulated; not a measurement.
{"material": "Pnma PbBr₂(001) on C2/m GaTe(20-1)", "family": "junctions of semiconductors and insulators", "design": {"substrate": "GaTe", "film": "PbBr2", "fit": 1}, "method": "One abrupt interface between two stoichiometric slabs in vacuum, at 0 K, with the film strained to the substrate. Indices are on the axes of each space group's standard setting. Each crystal was relaxed beforehand in r²SCAN+rVV10 in VASP. The learned potential PET-MAD ranked its faces and endings, and with D3 chose the arrangement, and but for magnetic metals and some other magnets set the film's thinning and inner displacements and each slab's far face, which DFT holds as they are. r²SCAN+rVV10 in our DFT code (PAW, 480 eV, dipole correction) relaxed up to 6 Å on each side of the interface, and the same atoms of each slab alone, for up to three pairs of endings. The values are those of the pair with the highest work of separation less the cost of its two cuts, which is the potential's less what the bare slabs gain in DFT. Band edges are those of the unstrained bulk crystals in HSE06, plus any spin–orbit shift, lined up by the atoms' potentials in each slab's middle, and followed to the interface along any field there. The spin–orbit shifts of PbBr₂ are HSE06's own, on that build. They're how far the whole zone's edges move, against the mean potential, when the coupling is turned on. The spin–orbit shifts of GaTe are from r²SCAN in VASP.", "check_against_measurements": {"summary": "The valence offsets were compared with published measurements on 103 pairs, whatever face was measured, and the conduction offsets on 40, many of them derived from measured gaps. They were 0.91 and 0.93 eV off (root mean square). Half of the valence offsets were within 0.38 eV, but 19 missed by over 1 eV, and the worst by 3.9 eV. Sorted afterwards, those with a face that is said to be made neutral by a partly filled plane, or with a warning of a field, did no better than predicting no change, and those with a gap of over 6 eV were about 1.2 eV off. The work and the dipole are unchecked. About a fifth of the library was added after this comparison: most of its magnets, ordered alloys and semimetals, every crystal of over 24 atoms, and those with Pr, Nd or a noble gas.", "properties": {"valence offset": {"bar": "missed, with a mean error in a change of 0.92 eV, against a bar of 0.35 and 1.76 for predicting no change", "least_change_taken_as_resolved": "0.95 eV"}, "conduction offset": {"bar": "missed, with a mean error in a change of 0.70 eV, against a bar of 0.35 and 1.42 for predicting no change", "least_change_taken_as_resolved": "0.95 eV"}}}, "known_limit": "Our DFT code often warns that a k-mesh, which is shifted off Γ, lacks the crystal's symmetry. For 107 bulk crystals with that warning, the HSE06 gaps were within 0.1 eV of VASP's. Its effect on the slabs is untested.", "warnings": ["Nothing tests how far the two crystals would react in time, or whether this interface could be grown. Other faces, endings or oxygen contents can give very different values."], "caution": "Some of these results are doubtful; see the notes after them.", "substrate": {"formula": "GaTe", "space_group": "C2/m", "lattice_lengths_A": [17.613, 4.071, 10.493], "face": "(20-1)", "cells_in_the_ending": 1, "outer_planes_before_relaxing": "Te, Te₂ at 0.8 Å, Ga₂ at 1.5 Å, Ga at 2.4 Å", "on_the_relaxed_bare_face": "each element's outermost atom lies at a depth of 0.0 Å for Te and 1.3 Å for Ga", "hse06_gap_eV": 1.64, "r2scan_rvv10_gap_without_spin_orbit_coupling_eV": 1.33, "spin_orbit_coupling_included": true, "bare_ionisation_energy_eV": 5.04, "bare_electron_affinity_eV": 3.4}, "film": {"formula": "PbBr2", "space_group": "Pnma", "lattice_lengths_A": [8.011, 4.732, 9.574], "face": "(001)", "cells_in_the_ending": 1, "outer_planes_before_relaxing": "Br, PbBr at 0.7 Å, PbBr at 2.4 Å", "on_the_relaxed_bare_face": "each element's outermost atom lies at a depth of 0.0 Å for Br and 1.0 Å for Pb", "note": "The lattice lengths are the unstrained crystal's, and the bare levels the strained film's.", "hse06_gap_eV": 3.39, "r2scan_rvv10_gap_without_spin_orbit_coupling_eV": 3.55, "spin_orbit_coupling_included": true, "bare_ionisation_energy_eV": 6.82, "bare_electron_affinity_eV": 3.42}, "fit": "4 cells of PbBr₂(001) on 3 of GaTe(20-1), with [120] along [1-12], in 144.6 Å² and 204 atoms; the film is strained by −1.5% and −3.2% in the plane and +2.5% along its normal", "values": {"valence_offset_eV": -1.72, "conduction_offset_eV": 0.03, "work_of_separation_J_per_m2": 0.2, "shortest_distance_across_A": 3.57, "interface_dipole_eV": 0.06, "alignment": "between types I and II, as the two conduction edges are nearly level"}, "standard_errors": {}, "definitions": {"valence_offset_eV": "The film's valence edge less the substrate's.", "conduction_offset_eV": "The film's conduction edge less the substrate's.", "work_of_separation_J_per_m2": "The energy to part the interface into two relaxed slabs, with the film still strained.", "shortest_distance_across_A": "The shortest distance between an atom of the substrate and one of the film.", "interface_dipole_eV": "How far joining raises the film's levels against the substrate's, from where a common vacuum level puts them."}, "search": ["the learned potential PET-MAD, with D3's dispersion, relaxed 32 placings, and has a work of separation of 0.19 J/m² for this one", "GaTe ends, before relaxing and in one cell of its face, in Te, Te₂ at 0.8 Å, Ga₂ at 1.5 Å, Ga at 2.4 Å", "PbBr₂ ends, before relaxing and in one cell of its face, in Br, PbBr at 0.7 Å, PbBr at 2.4 Å"], "other_endings": [], "bonding": "shortest distance across 3.57 Å (Br–Te, the film's atom first); contacts within 1.17 times their covalent radii and 0.7 Å of both atoms' shortest: none", "structure": {"cell_A": [[-2.036, 11.842, 0.0], [-12.214, 0.0, 0.0], [0.0, 0.0, 56.0]], "symbols": "Te Te Te Ga Ga Ga Ga Ga Ga Te Te Te Te Te Te Ga Ga Ga Ga Ga Ga Te Te Te Te Te Te Ga Ga Ga Ga Ga Ga Te Te Te Te Te Te Ga Ga Ga Ga Ga Ga Te Te Te Te Te Te Ga Ga Ga Ga Ga Ga Te Te Te Te Te Te Ga Ga Ga Ga Ga Ga Te Te Te Te Te Te Ga Ga Ga Ga Ga Ga Te Te Te Te Te Te Ga Ga Ga Ga Ga Ga Te Te Te Te Te Te Ga Ga Ga Ga Ga Ga Te Te Te Br Pb Br Br Pb Br Br Pb Br Br Pb Br Br Pb Br Br Pb Br Br Pb Br Br Pb Br Br Pb Br Br Pb Br Br Pb Br Br Pb Br Br Pb Br Br Pb Br Br Pb Br Br Pb Br Br Pb Br Br Pb Br Br Pb Br Br Pb Br Br Pb Br Br Pb Br Br Pb Br Br Pb Br Br Pb Br Br Pb Br Br Pb Br Br Pb Br Br Pb Br Br Pb Br Br Pb Br Br Pb Br", "substrate_atoms": 108, "positions_from_the_learned_potential_A": [[-4.07, 9.13, 7.37], [-4.08, 0.96, 8.09], [-6.11, 5.48, 8.2], [-6.11, 10.21, 8.72], [-4.08, 7.02, 8.98], [-6.11, 1.57, 9.72], [-6.11, 3.9, 10.39], [-6.11, 10.29, 11.14], [-4.07, 7.12, 11.4], [-4.07, 11.84, 11.9], [-4.07, 4.53, 12.02], [-6.11, 8.2, 12.75], [-4.07, 1.85, 14.91], [-6.11, 5.51, 15.64], [-4.07, 10.05, 15.76], [-6.11, 2.92, 16.25], [-6.11, 11.6, 16.53], [-4.07, 6.13, 17.27], [-4.07, 8.47, 17.93], [-6.11, 2.99, 18.67], [-6.11, 11.67, 18.95], [-4.07, 4.54, 19.45], [-6.11, 9.08, 19.56], [-6.11, 0.9, 20.3], [-6.11, 6.39, 22.45], [-4.07, 10.06, 23.18], [-4.07, 2.75, 23.28], [-4.07, 7.47, 23.81], [-6.12, 4.29, 24.05], [-6.11, 10.67, 24.82], [-4.06, 1.16, 25.46], [-4.07, 7.57, 26.23], [-6.08, 4.36, 26.46], [-6.11, 9.11, 27.03], [-6.1, 1.78, 27.11], [-4.03, 5.42, 27.78], [-12.21, 9.13, 7.37], [-12.22, 0.96, 8.09], [-2.04, 5.48, 8.2], [-2.04, 10.21, 8.72], [-12.22, 7.02, 8.98], [-2.04, 1.57, 9.72], [-2.04, 3.9, 10.39], [-2.03, 10.29, 11.14], [-12.21, 7.12, 11.4], [-12.21, 11.84, 11.9], [-12.21, 4.53, 12.02], [-2.04, 8.2, 12.75], [-12.21, 1.85, 14.91], [-2.04, 5.51, 15.64], [-12.21, 10.05, 15.76], [-2.04, 2.92, 16.25], [-2.04, 11.6, 16.53], [-12.21, 6.13, 17.27], [-12.21, 8.47, 17.93], [-2.04, 2.99, 18.67], [-2.04, 11.67, 18.95], [-12.21, 4.54, 19.45], [-2.04, 9.08, 19.56], [-2.04, 0.9, 20.3], [-2.04, 6.39, 22.45], [-12.21, 10.06, 23.18], [-12.2, 2.72, 23.23], [-12.22, 7.47, 23.8], [-2.0, 4.27, 24.04], [-2.03, 10.68, 24.81], [-12.19, 1.17, 25.44], [-12.22, 7.56, 26.22], [-2.01, 4.34, 26.45], [-2.04, 9.11, 27.02], [-2.0, 1.75, 27.07], [-12.22, 5.46, 27.82], [-8.14, 9.13, 7.37], [-8.15, 0.96, 8.09], [-10.18, 5.48, 8.2], [-10.18, 10.21, 8.72], [-8.15, 7.02, 8.98], [-10.18, 1.57, 9.72], [-10.18, 3.9, 10.39], [-10.18, 10.29, 11.14], [-8.14, 7.12, 11.4], [-8.14, 11.84, 11.9], [-8.14, 4.53, 12.02], [-10.18, 8.2, 12.75], [-8.14, 1.85, 14.91], [-10.18, 5.51, 15.64], [-8.14, 10.05, 15.76], [-10.18, 2.92, 16.25], [-10.18, 11.6, 16.53], [-8.14, 6.13, 17.27], [-8.14, 8.47, 17.93], [-10.18, 2.99, 18.67], [-10.18, 11.67, 18.95], [-8.14, 4.54, 19.45], [-10.18, 9.08, 19.56], [-10.18, 0.9, 20.3], [-10.18, 6.39, 22.45], [-8.14, 10.06, 23.18], [-8.14, 2.75, 23.26], [-8.14, 7.47, 23.81], [-10.19, 4.28, 24.04], [-10.18, 10.7, 24.8], [-8.15, 1.18, 25.46], [-8.15, 7.6, 26.23], [-10.22, 4.36, 26.45], [-10.2, 9.14, 26.98], [-10.17, 1.79, 27.09], [-8.17, 5.44, 27.77], [-8.51, 3.09, 48.63], [-6.34, 9.15, 47.64], [-8.42, 6.75, 48.0], [-5.22, 6.89, 46.05], [-7.26, 4.56, 46.31], [-5.2, 10.48, 45.35], [-7.74, 7.5, 43.56], [-4.67, 7.54, 42.88], [-7.68, 4.02, 42.76], [-5.84, 9.74, 41.17], [-8.84, 6.22, 41.05], [-5.78, 6.26, 40.38], [-8.32, 3.3, 38.65], [-6.3, 9.18, 37.97], [-8.38, 6.78, 37.86], [-5.13, 6.98, 36.26], [-7.21, 4.58, 36.15], [-5.18, 10.47, 35.46], [-7.77, 7.48, 33.77], [-4.71, 7.59, 32.98], [-7.78, 3.86, 33.0], [-5.85, 9.72, 31.16], [-8.9, 6.14, 31.41], [-5.96, 6.17, 30.67], [-4.94, 0.13, 48.63], [-2.78, 6.19, 47.64], [-4.86, 3.79, 48.0], [-1.66, 3.93, 46.05], [-3.69, 1.6, 46.31], [-1.63, 7.52, 45.35], [-4.17, 4.54, 43.56], [-1.11, 4.58, 42.88], [-4.12, 1.06, 42.76], [-2.28, 6.78, 41.17], [-5.28, 3.26, 41.05], [-2.22, 3.3, 40.38], [-4.76, 0.34, 38.65], [-2.74, 6.22, 37.97], [-4.82, 3.82, 37.86], [-1.57, 4.02, 36.26], [-3.65, 1.62, 36.15], [-1.63, 7.52, 35.48], [-4.21, 4.55, 33.71], [-1.18, 4.57, 32.84], [-4.22, 1.0, 32.97], [-2.34, 6.78, 31.12], [-5.37, 3.22, 31.39], [-2.4, 3.17, 30.51], [-3.42, 9.01, 48.63], [-11.43, 3.23, 47.64], [-1.3, 0.83, 48.0], [-10.31, 0.97, 46.05], [-2.17, 10.48, 46.31], [-10.29, 4.56, 45.35], [-0.61, 1.58, 43.56], [-9.76, 1.62, 42.88], [-2.59, 9.94, 42.76], [-10.93, 3.82, 41.17], [-1.72, 0.3, 41.05], [-10.87, 0.33, 40.38], [-3.23, 9.22, 38.65], [-11.39, 3.26, 37.97], [-1.26, 0.86, 37.86], [-10.22, 1.06, 36.26], [-2.12, 10.5, 36.15], [-10.27, 4.56, 35.5], [-0.63, 1.59, 33.69], [-9.81, 1.55, 32.71], [-2.62, 9.89, 32.97], [-10.97, 3.74, 31.05], [-1.78, 0.28, 31.38], [-11.08, 0.09, 30.37], [-12.07, 6.05, 48.63], [-7.87, 0.27, 47.64], [-11.99, 9.71, 48.0], [-8.78, 9.85, 46.05], [-10.82, 7.52, 46.31], [-6.72, 1.6, 45.35], [-11.3, 10.46, 43.56], [-8.23, 10.5, 42.88], [-11.24, 6.98, 42.76], [-7.37, 0.86, 41.17], [-12.41, 9.18, 41.05], [-9.34, 9.22, 40.38], [-11.89, 6.26, 38.65], [-7.83, 0.3, 37.97], [-11.94, 9.74, 37.86], [-8.69, 9.94, 36.26], [-10.78, 7.54, 36.15], [-6.69, 1.59, 35.51], [-11.3, 10.43, 33.68], [-8.27, 10.46, 32.84], [-11.35, 6.87, 32.98], [-7.43, 0.77, 31.02], [-12.45, 9.11, 31.35], [-9.43, 8.98, 30.52]], "relaxed_positions_A": [[-4.07, 9.13, 7.37], [-4.08, 0.96, 8.09], [-6.11, 5.48, 8.2], [-6.11, 10.21, 8.72], [-4.08, 7.02, 8.98], [-6.11, 1.57, 9.72], [-6.11, 3.9, 10.39], [-6.11, 10.29, 11.14], [-4.07, 7.12, 11.4], [-4.07, 11.84, 11.9], [-4.07, 4.53, 12.02], [-6.11, 8.2, 12.75], [-4.07, 1.85, 14.91], [-6.11, 5.51, 15.64], [-4.07, 10.05, 15.76], [-6.11, 2.92, 16.25], [-6.11, 11.6, 16.53], [-4.07, 6.13, 17.27], [-4.07, 8.47, 17.93], [-6.11, 2.99, 18.67], [-6.11, 11.67, 18.95], [-4.07, 4.54, 19.45], [-6.11, 9.08, 19.56], [-6.11, 0.9, 20.3], [-6.11, 6.39, 22.45], [-4.07, 10.06, 23.18], [-4.07, 2.76, 23.3], [-4.07, 7.47, 23.8], [-6.12, 4.3, 24.06], [-6.11, 10.66, 24.82], [-4.07, 1.16, 25.46], [-4.08, 7.56, 26.22], [-6.08, 4.36, 26.48], [-6.11, 9.1, 27.03], [-6.1, 1.77, 27.11], [-4.03, 5.41, 27.78], [-12.21, 9.13, 7.37], [-12.22, 0.96, 8.09], [-2.04, 5.48, 8.2], [-2.04, 10.21, 8.72], [-12.22, 7.02, 8.98], [-2.04, 1.57, 9.72], [-2.04, 3.9, 10.39], [-2.03, 10.29, 11.14], [-12.21, 7.12, 11.4], [-12.21, 11.84, 11.9], [-12.21, 4.53, 12.02], [-2.04, 8.2, 12.75], [-12.21, 1.85, 14.91], [-2.04, 5.51, 15.64], [-12.21, 10.05, 15.76], [-2.04, 2.92, 16.25], [-2.04, 11.6, 16.53], [-12.21, 6.13, 17.27], [-12.21, 8.47, 17.93], [-2.04, 2.99, 18.67], [-2.04, 11.67, 18.95], [-12.21, 4.54, 19.45], [-2.04, 9.08, 19.56], [-2.04, 0.9, 20.3], [-2.04, 6.39, 22.45], [-12.21, 10.06, 23.18], [-12.2, 2.73, 23.25], [-12.22, 7.47, 23.79], [-2.0, 4.28, 24.04], [-2.03, 10.66, 24.81], [-12.18, 1.16, 25.44], [-12.22, 7.54, 26.21], [-2.01, 4.34, 26.46], [-2.04, 9.1, 27.01], [-2.0, 1.74, 27.06], [-12.22, 5.45, 27.84], [-8.14, 9.13, 7.37], [-8.15, 0.96, 8.09], [-10.18, 5.48, 8.2], [-10.18, 10.21, 8.72], [-8.15, 7.02, 8.98], [-10.18, 1.57, 9.72], [-10.18, 3.9, 10.39], [-10.18, 10.29, 11.14], [-8.14, 7.12, 11.4], [-8.14, 11.84, 11.9], [-8.14, 4.53, 12.02], [-10.18, 8.2, 12.75], [-8.14, 1.85, 14.91], [-10.18, 5.51, 15.64], [-8.14, 10.05, 15.76], [-10.18, 2.92, 16.25], [-10.18, 11.6, 16.53], [-8.14, 6.13, 17.27], [-8.14, 8.47, 17.93], [-10.18, 2.99, 18.67], [-10.18, 11.67, 18.95], [-8.14, 4.54, 19.45], [-10.18, 9.08, 19.56], [-10.18, 0.9, 20.3], [-10.18, 6.39, 22.45], [-8.14, 10.06, 23.18], [-8.14, 2.76, 23.29], [-8.14, 7.47, 23.8], [-10.19, 4.29, 24.05], [-10.18, 10.68, 24.8], [-8.14, 1.18, 25.47], [-8.15, 7.59, 26.22], [-10.22, 4.36, 26.46], [-10.21, 9.12, 26.96], [-10.17, 1.78, 27.09], [-8.18, 5.43, 27.79], [-8.5, 3.11, 48.59], [-6.33, 9.17, 47.61], [-8.41, 6.77, 47.97], [-5.21, 6.9, 46.02], [-7.24, 4.58, 46.27], [-5.19, 10.5, 45.31], [-7.73, 7.52, 43.52], [-4.66, 7.56, 42.84], [-7.67, 4.04, 42.73], [-5.83, 9.75, 41.13], [-8.83, 6.23, 41.02], [-5.77, 6.27, 40.34], [-8.31, 3.31, 38.61], [-6.29, 9.2, 37.94], [-8.37, 6.79, 37.82], [-5.12, 7.0, 36.23], [-7.2, 4.6, 36.11], [-5.18, 10.48, 35.44], [-7.78, 7.47, 33.77], [-4.71, 7.59, 32.97], [-7.77, 3.86, 32.99], [-5.85, 9.73, 31.16], [-8.9, 6.14, 31.38], [-5.96, 6.18, 30.68], [-4.93, 0.15, 48.59], [-2.77, 6.21, 47.61], [-4.85, 3.81, 47.97], [-1.65, 3.94, 46.02], [-3.68, 1.62, 46.27], [-1.62, 7.53, 45.31], [-4.16, 4.56, 43.52], [-1.09, 4.6, 42.84], [-4.11, 1.08, 42.73], [-2.27, 6.79, 41.13], [-5.27, 3.27, 41.02], [-2.2, 3.31, 40.34], [-4.75, 0.35, 38.61], [-2.73, 6.24, 37.94], [-4.81, 3.83, 37.82], [-1.56, 4.04, 36.23], [-3.64, 1.64, 36.11], [-1.63, 7.53, 35.46], [-4.22, 4.54, 33.72], [-1.18, 4.57, 32.84], [-4.22, 1.01, 32.96], [-2.35, 6.78, 31.13], [-5.36, 3.23, 31.37], [-2.39, 3.17, 30.51], [-3.41, 9.03, 48.59], [-11.42, 3.25, 47.61], [-1.29, 0.85, 47.97], [-10.3, 0.98, 46.02], [-2.16, 10.5, 46.27], [-10.27, 4.57, 45.31], [-0.6, 1.6, 43.52], [-9.75, 1.64, 42.84], [-2.58, 9.96, 42.73], [-10.92, 3.83, 41.13], [-1.71, 0.31, 41.02], [-10.86, 0.35, 40.34], [-3.22, 9.23, 38.61], [-11.38, 3.28, 37.94], [-1.25, 0.87, 37.82], [-10.21, 1.08, 36.23], [-2.11, 10.52, 36.11], [-10.26, 4.57, 35.48], [-0.65, 1.58, 33.7], [-9.81, 1.54, 32.72], [-2.61, 9.89, 32.96], [-10.99, 3.73, 31.07], [-1.76, 0.28, 31.36], [-11.07, 0.09, 30.39], [-12.06, 6.07, 48.59], [-7.86, 0.29, 47.61], [-11.97, 9.73, 47.97], [-8.77, 9.87, 46.02], [-10.81, 7.54, 46.27], [-6.71, 1.61, 45.31], [-11.29, 10.48, 43.52], [-8.22, 10.52, 42.84], [-11.23, 7.0, 42.73], [-7.35, 0.87, 41.13], [-12.4, 9.19, 41.02], [-9.33, 9.23, 40.34], [-11.88, 6.27, 38.61], [-7.82, 0.31, 37.94], [-11.93, 9.75, 37.82], [-8.68, 9.96, 36.23], [-10.76, 7.56, 36.11], [-6.69, 1.6, 35.49], [-11.31, 10.42, 33.69], [-8.27, 10.46, 32.84], [-11.34, 6.87, 32.97], [-7.43, 0.78, 31.03], [-12.45, 9.11, 31.34], [-9.42, 8.98, 30.53]], "largest_force_eV_per_A": 0.016}, "notes_on_the_results": {"warnings": ["The comparison with measurements had no search of the whole zone, and took every spin–orbit shift from r²SCAN, so it doesn't test how the edges of PbBr₂ are found here."]}, "run_times": ["structure search with the learned potential PET-MAD and D3 (204 atoms): 343 s on 16 vCPUs (AMD EPYC).", "r²SCAN+rVV10 potentials and edges of a bulk crystal in our DFT code, 2 runs (12 atoms): 5 to 12 s each on 16 vCPUs (AMD EPYC, Intel Xeon).", "HSE06 band edges of a bulk crystal in our DFT code, 2 runs (12 atoms): 11 to 23 s each on 16 vCPUs (AMD EPYC, Intel Xeon).", "r²SCAN+rVV10 relaxation of a slab in our DFT code, 3 runs (96 to 204 atoms): 35 to 633 s each on 16 vCPUs (AMD EPYC, Intel Xeon).", "r²SCAN+rVV10 single point of a slab in our DFT code, 3 runs (96 to 204 atoms): 38 to 461 s each on 16 vCPUs (AMD EPYC, Intel Xeon).", "HSE06 band edges of GaTe, at listed points and over the zone, in our DFT code (12 atoms): 19 s on 16 vCPUs (AMD EPYC).", "HSE06 band edges of PbBr₂, at listed points and over the zone, in our DFT code (12 atoms): 16 s on 16 vCPUs (AMD EPYC).", "HSE06 band edges of PbBr₂ over the zone, without and with spin–orbit coupling, each started from r²SCAN, in our DFT code (12 atoms): 86 s on 16 vCPUs (Intel Xeon)."]}